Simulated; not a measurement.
{"formula": "MgVRh", "space_group": "P4/nmm", "property": "plasma frequency and Fermi velocity", "method": {"name": "r²SCAN", "program": "The DFT code and BoltzTraP2 26.3.1", "known_error": "In our tests on 28 metals, its plasma frequencies missed the measured ones by 13% in the median and were mostly too high, most of all in the magnets Fe and FeSn, at 1.7 and 2.6 times the measured."}, "notes": ["BoltzTraP2 interpolated the bands from 510 irreducible k-points. The sums over the Fermi surface are at 300 K, without spin–orbit coupling. The plasma frequency is Drude's, unscreened. All electrons are taken to have one mean free path λ, which isn't calculated. Correlations that make electrons heavier are left out."], "structure": {"origin_choice": 2, "cell": {"a": 2.976, "c": 10.439}, "sites": [["Mg", "2c", 0.25, 0.25, 0.1203], ["V", "2c", 0.25, 0.25, 0.426], ["Rh", "2c", 0.25, 0.25, 0.7098]], "relaxed_in": "r²SCAN", "starting_structure": "a guess, made by putting other elements into another crystal's structure, and relaxing or resizing it with learned potentials"}, "values": {"plasma_frequency_eV": 2.57, "rms_fermi_velocity_1e5_m_per_s": 2.95, "resistivity_times_mean_free_path_1e-16_ohm_m2": 26.7, "lowest_plasma_frequency_eV": 1.12, "highest_plasma_frequency_eV": 3.05, "resistivity_times_mean_free_path_along_best_axis_1e-16_ohm_m2": 19.2, "resistivity_times_mean_free_path_along_worst_axis_1e-16_ohm_m2": 122}, "ground_state": {"method": "r²SCAN", "program": "dft", "energy_above_hull_meV_per_atom": 2, "magnetic_order": "none"}, "notes_on_the_results": {"notes": ["The plasma frequency is 3.05 eV in the ab plane and 1.12 along c, with a root mean square of 2.57. On their own k-mesh, these sums have 0.45 states per eV and atom at the Fermi level.", "The resistivity times λ is 19.2 × 10⁻¹⁶ Ω m² in the ab plane and 122 along c, with a harmonic mean of 26.7."]}, "run_times": {"this_property": ["r²SCAN single point with band energies, 4 runs (6 atoms, 484 k-points): from 11 s (bands at 225 k-points) to 18 s (bands at 320 k-points) on 4 vCPUs, summing to 58 s.", "r²SCAN single point with band energies (6 atoms, 484 k-points, bands at 510 k-points): 8 s on 16 vCPUs (AMD EPYC).", "BoltzTraP2, band interpolation and Boltzmann transport, 3 runs (6 atoms): from 4 s (7 bands, 84 irreducible k-points) to 6 s (7 bands, 510 irreducible k-points) on 4 vCPUs (AMD EPYC), summing to 14 s.", "Together these used 6.9 vCPU-minutes."]}}